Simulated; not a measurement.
{"material": "P6₃/mmc C(0001) on C2/c SrGa₄O₇(110)", "family": "metals on semiconductors and insulators", "design": {"substrate": "SrGa4O7", "film": "C P6_3/mmc", "fit": 1}, "method": "One abrupt interface between two stoichiometric slabs in vacuum, at 0 K, with the film strained to the substrate. Indices are on the axes of each space group's standard setting. Each crystal was relaxed beforehand in r²SCAN+rVV10 in VASP. The learned potential PET-MAD ranked its faces and endings, and with D3 chose the arrangement, and but for magnetic metals and some other magnets set the film's thinning and inner displacements and each slab's far face, which DFT holds as they are. r²SCAN+rVV10 in our DFT code (PAW, 480 eV, dipole correction) relaxed up to 6 Å on each side of the interface, and the same atoms of each slab alone, for up to three pairs of endings. The values are those of the pair with the highest work of separation less the cost of its two cuts, which is the potential's less what the bare slabs gain in DFT. Band edges are those of the unstrained bulk crystals in HSE06, plus any spin–orbit shift from r²SCAN in VASP, lined up by the atoms' potentials in each slab's middle, and followed to the interface along any field there.", "check_against_measurements": {"summary": "The barriers were compared with published measurements on 249 pairs, whatever face was measured and with a pair's two barriers related by its measured gap, and were 0.45 eV off for electrons and 0.53 for holes (root mean square), with the largest misses on wide gaps. Their differences between two substrates under one metal beat predicting none, though for electrons only narrowly without the gaps of over 5 eV, but those between two metals on one substrate didn't: they were 0.44 eV off against 0.38, though 70% of those measured at 0.2 eV or more had the right sign. The works were compared with those of 62 pairs, mostly from liquid drops on ceramics or glass and then raised by 28% (the median by which the solid metals' calculated surface energies exceed their liquids' measured surface tensions), and were 0.76 J/m² too high on average, most of all on nitrides, SiC and diamond, and their differences were worse than predicting none (1.04 against 0.54 J/m²). The dipole is unchecked. Where two metals' barriers were calculated to differ by 0.65 eV or more, the measured difference was typically a third of that, so a ranking of metals is the calculation's, and may not hold in real contacts. The 25 electron barriers that were calculated at 0.6 eV or less, with 1.5 eV or more for holes, were 0.5 eV too low on average. About a fifth of the library was added after this comparison: most of its magnets, ordered alloys and semimetals, every crystal of over 24 atoms, and those with Pr, Nd or a noble gas. Eleven electron barriers with those metals, seven of them Cr's, were then 0.77 eV off, or 0.43 without Cr on BN, which was 2.2 eV too low. Three more were stopped unfinished.", "properties": {"electron barrier": {"bar": "missed, with an error in a change of substrate of 0.63 eV, against a bar of 0.40 and 1.31 for predicting no change", "least_change_taken_as_resolved": "0.65 eV"}, "hole barrier": {"bar": "missed, with an error in a change of substrate of 0.80 eV, against a bar of 0.40 and 1.71 for predicting no change", "least_change_taken_as_resolved": "0.8 eV"}}, "failed": {"a barrier's change between two metals on one substrate": "an error of 0.44 eV, against a bar of 0.40 and 0.38 for predicting no change", "work of separation": "an error in a change of 1.04 J/m², against a bar of 0.45 and 0.54 for predicting no change"}}, "known_limit": "Against measurements of liquid metals on crystals with a gap, this method's works of separation did worse than predicting no change. They are those of ideal, clean faces, and can be many times the measured ones, above all on diamond, SiC and nitrides.", "warnings": ["Nothing tests how far the two crystals would react in time, or whether this interface could be grown. Other faces, endings or oxygen contents can give very different values."], "caution": "Some of these results are doubtful; see the notes after them.", "substrate": {"formula": "SrGa4O7", "space_group": "C2/c", "lattice_lengths_A": [13.459, 9.214, 5.705], "face": "(110)", "cells_in_the_ending": 1, "outer_planes_before_relaxing": "GaO, O₂ at 0.6 Å, Sr at 0.9 Å, GaO at 1.4 Å", "on_the_relaxed_bare_face": "each element's outermost atom lies at a depth of 0.0 Å for O, 0.6 Å for Ga and 0.8 Å for Sr", "hse06_gap_eV": 4.37, "r2scan_rvv10_gap_without_spin_orbit_coupling_eV": 3.16, "spin_orbit_coupling_included": true, "bare_ionisation_energy_eV": 7.29, "bare_electron_affinity_eV": 2.91}, "film": {"formula": "C", "space_group": "P6_3/mmc", "lattice_lengths_A": [2.456, 2.456, 6.64], "face": "(0001)", "cells_in_the_ending": 1, "outer_planes_before_relaxing": "C₂, C₂ at 3.3 Å", "note": "The lattice lengths are the unstrained crystal's, and the bare levels the strained film's.", "bare_work_function_eV": 4.38}, "fit": "17 cells of C(0001) on 2 of SrGa₄O₇(110), with [7-5-20] along [1-12], in 90.7 Å² and 280 atoms; the film is strained by +2.3% and −0.2% in the plane and +0.3% along its normal", "values": {"electron_barrier_eV": 1.77, "hole_barrier_eV": 2.61, "work_of_separation_J_per_m2": 0.31, "shortest_distance_across_A": 2.85, "interface_dipole_eV": -0.3}, "standard_errors": {"electron_barrier_eV": 0.12, "hole_barrier_eV": 0.12, "interface_dipole_eV": 0.12}, "definitions": {"electron_barrier_eV": "The substrate's conduction edge less the Fermi level.", "hole_barrier_eV": "The Fermi level less the substrate's valence edge.", "work_of_separation_J_per_m2": "The energy to part the interface into two relaxed slabs, with the film still strained.", "shortest_distance_across_A": "The shortest distance between an atom of the substrate and one of the film.", "interface_dipole_eV": "How far joining raises the film's levels against the substrate's, from where a common vacuum level puts them.", "standard_errors": "Rough allowances for tied endings, a field in a slab, charge in r²SCAN's bands or a semimetal's gap on the k-mesh. They aren't statistical, and leave out the method's own error."}, "search": ["the learned potential PET-MAD, with D3's dispersion, relaxed 32 placings, and has a work of separation of 0.22 J/m² for this one", "SrGa₄O₇ ends, before relaxing and in one cell of its face, in GaO, O₂ at 0.6 Å, Sr at 0.9 Å, GaO at 1.4 Å", "C ends, before relaxing and in one cell of its face, in C₂, C₂ at 3.3 Å"], "other_endings": [], "bonding": "shortest distance across 2.85 Å (C–O, the film's atom first); contacts within 1.17 times their covalent radii and 0.7 Å of both atoms' shortest: none", "structure": {"cell_A": [[3.883, 7.949, 0.0], [-7.528, 7.949, 0.0], [0.0, 0.0, 48.0]], "symbols": "O Ga O O Sr O Ga Ga O O Ga O O Ga O O Ga Ga O Sr O O Ga O O Ga O O Sr O Ga Ga O O Ga O O Ga O O Ga Ga O Sr O O Ga O O Ga O O Sr O Ga Ga O O Ga O O Ga O O Ga Ga O Sr O O Ga O O Ga O O Sr O Ga Ga O O Ga O O Ga O O Ga Ga O Sr O O Ga O O Ga O O Sr O Ga Ga O O Ga O O Ga O O Ga Ga O Sr O O Ga O O Ga O O Sr O Ga Ga O O Ga O O Ga O O Ga Ga O Sr O O Ga O C C C C C C C C C C C C C C C C C C C C C C C C C C C C C C C C C C C C C C C C C C C C C C C C C C C C C C C C C C C C C C C C C C C C C C C C C C C C C C C C C C C C C C C C C C C C C C C C C C C C C C C C C C C C C C C C C C C C C C C C C C C C C C C C C C C C C C C C", "substrate_atoms": 144, "positions_from_the_learned_potential_A": [[-4.33, 14.47, 6.7], [-1.04, 5.74, 7.26], [-5.0, 10.17, 7.26], [0.25, 6.93, 7.49], [-6.96, 9.01, 7.54], [-0.95, 4.14, 8.05], [1.95, 6.58, 8.06], [-4.51, 11.27, 8.51], [1.89, 4.86, 8.85], [2.74, 7.88, 9.06], [0.28, 4.12, 9.51], [0.6, 2.35, 9.69], [-4.06, 10.7, 10.21], [-3.65, 8.93, 10.36], [-0.41, 5.15, 10.82], [-5.3, 8.17, 10.88], [-6.49, 9.54, 11.29], [0.3, 6.52, 11.75], [-2.46, 8.85, 11.82], [-4.04, 12.17, 12.27], [1.96, 6.19, 12.45], [-5.85, 10.52, 12.65], [3.16, 7.47, 13.08], [-0.89, 6.7, 13.16], [-0.69, 3.74, 14.2], [0.97, 2.97, 14.28], [2.44, 7.87, 14.7], [-5.37, 12.19, 14.91], [0.63, 6.22, 15.09], [-6.66, 9.54, 15.54], [-3.71, 11.86, 15.61], [-2.62, 8.83, 16.08], [-3.8, 10.22, 16.5], [-1.17, 5.32, 16.52], [-5.47, 9.47, 16.99], [0.63, 7.7, 17.16], [-2.22, 8.08, 17.7], [-3.64, 14.26, 17.88], [-6.12, 10.46, 18.35], [2.22, 5.56, 18.37], [1.03, 6.95, 18.78], [-5.4, 11.86, 19.26], [-0.63, 6.24, 19.33], [-2.22, 9.56, 19.78], [-3.74, 11.53, 19.96], [1.68, 7.91, 20.16], [-0.73, 4.86, 20.59], [0.93, 4.09, 20.67], [-6.4, 9.08, 21.71], [-4.74, 8.31, 21.79], [-3.26, 13.21, 22.21], [-3.55, 9.58, 22.42], [-5.07, 11.56, 22.6], [0.89, 6.92, 23.03], [-0.07, 1.29, 23.1], [-0.78, 6.23, 23.56], [-3.8, 15.55, 23.98], [0.64, 2.66, 24.06], [2.08, 6.84, 24.49], [2.45, 5.07, 24.68], [-0.37, 5.47, 25.17], [-0.02, 3.7, 25.36], [1.38, 7.89, 25.79], [-3.48, 10.93, 25.99], [-4.6, 12.46, 26.37], [-3.54, 9.2, 26.75], [1.18, 3.69, 26.84], [-0.38, 6.79, 27.29], [-0.04, 0.88, 27.4], [-4.07, 13.54, 27.63], [-6.28, 10.02, 27.62], [-4.78, 9.24, 28.11], [-2.51, 6.52, 6.7], [-2.86, 13.69, 7.26], [0.71, 10.17, 7.26], [-5.45, 6.93, 7.49], [-1.26, 9.01, 7.54], [-2.77, 12.09, 8.05], [-3.76, 6.58, 8.06], [-2.69, 3.32, 8.51], [-3.82, 4.86, 8.85], [-2.97, 7.88, 9.06], [-1.55, 12.07, 9.51], [-1.22, 10.3, 9.69], [-2.23, 2.75, 10.21], [2.06, 8.93, 10.36], [-2.23, 13.1, 10.82], [0.41, 8.17, 10.88], [-0.79, 9.54, 11.29], [-5.4, 6.52, 11.75], [-0.63, 0.9, 11.82], [-2.22, 4.22, 12.27], [-3.74, 6.19, 12.45], [-0.14, 10.52, 12.65], [-2.55, 7.47, 13.08], [-2.71, 14.65, 13.16], [-2.52, 11.69, 14.2], [-0.86, 10.92, 14.28], [-3.26, 7.87, 14.7], [-3.55, 4.24, 14.91], [-5.07, 6.22, 15.09], [-0.95, 9.54, 15.54], [-1.89, 3.91, 15.61], [-0.79, 0.88, 16.08], [-1.98, 2.27, 16.5], [-3.0, 13.27, 16.52], [0.24, 9.47, 16.99], [-5.07, 7.7, 17.16], [3.49, 8.08, 17.7], [-1.82, 6.31, 17.88], [-0.41, 10.46, 18.35], [-3.49, 5.56, 18.37], [-4.67, 6.95, 18.78], [-3.58, 3.91, 19.26], [-2.46, 14.19, 19.33], [-0.4, 1.61, 19.78], [-1.92, 3.58, 19.96], [-4.03, 7.91, 20.16], [-2.55, 12.81, 20.59], [-0.89, 12.04, 20.67], [-0.69, 9.08, 21.71], [0.97, 8.31, 21.79], [-1.44, 5.26, 22.21], [2.16, 9.58, 22.42], [-3.25, 3.61, 22.6], [-4.81, 6.91, 23.01], [-1.89, 9.24, 23.1], [-2.6, 14.19, 23.56], [-1.98, 7.59, 23.98], [-1.17, 10.61, 24.06], [-3.63, 6.83, 24.48], [-3.24, 5.06, 24.65], [-2.17, 13.42, 25.16], [-1.86, 11.65, 25.34], [-4.33, 7.9, 25.75], [-1.64, 2.99, 26.04], [-2.79, 4.51, 26.36], [2.17, 9.19, 26.77], [-0.65, 11.64, 26.82], [-5.97, 6.74, 27.32], [-1.88, 8.85, 27.41], [-2.4, 5.67, 27.6], [-0.58, 10.03, 27.61], [0.9, 9.24, 28.11], [0.36, 7.22, 41.3], [0.59, 8.62, 41.3], [0.39, 7.2, 37.78], [-0.72, 8.13, 37.78], [0.33, 7.24, 34.29], [0.56, 8.65, 34.29], [0.28, 7.22, 30.83], [-0.82, 8.15, 30.84], [-0.52, 9.56, 41.3], [-0.28, 10.96, 41.3], [-0.48, 9.53, 37.78], [-1.59, 10.47, 37.78], [-0.55, 9.58, 34.3], [-0.31, 10.98, 34.29], [-0.59, 9.56, 30.84], [-1.7, 10.49, 30.83], [-2.81, 3.48, 41.3], [-2.58, 4.88, 41.3], [-2.78, 3.46, 37.78], [-3.89, 4.39, 37.78], [-2.85, 3.5, 34.3], [-2.61, 4.9, 34.29], [-2.88, 3.48, 30.83], [-3.99, 4.41, 30.82], [-1.23, 5.35, 41.3], [-0.99, 6.75, 41.3], [-1.19, 5.33, 37.78], [-2.3, 6.26, 37.78], [-1.26, 5.37, 34.3], [-1.02, 6.78, 34.29], [-1.3, 5.35, 30.82], [-2.41, 6.28, 30.83], [-1.39, 11.89, 41.3], [-5.03, 5.35, 41.3], [-1.35, 11.87, 37.78], [-2.46, 12.81, 37.78], [-1.42, 11.91, 34.29], [-5.07, 5.37, 34.28], [-1.46, 11.9, 30.82], [-2.57, 12.83, 30.82], [-3.68, 5.81, 41.3], [-3.45, 7.22, 41.3], [-3.65, 5.79, 37.78], [-4.76, 6.73, 37.78], [-3.72, 5.83, 34.29], [-3.48, 7.24, 34.29], [-3.76, 5.82, 30.83], [-4.86, 6.75, 30.84], [-2.1, 7.68, 41.3], [-1.86, 9.09, 41.3], [-2.07, 7.66, 37.78], [-3.17, 8.6, 37.78], [-2.13, 7.7, 34.29], [-1.9, 9.11, 34.3], [-2.17, 7.69, 30.84], [-3.28, 8.62, 30.85], [-3.84, 12.36, 41.3], [-3.61, 13.77, 41.3], [-3.81, 12.34, 37.78], [-4.92, 13.27, 37.78], [-3.88, 12.38, 34.3], [-3.64, 13.78, 34.3], [-3.92, 12.36, 30.82], [2.5, 5.35, 30.83], [-2.26, 14.23, 41.3], [-5.91, 7.69, 41.3], [-2.22, 14.21, 37.78], [-3.33, 15.14, 37.78], [-2.29, 14.25, 34.29], [-5.94, 7.7, 34.3], [-2.34, 14.24, 30.83], [-3.44, 15.17, 30.84], [-4.56, 8.15, 41.3], [-4.32, 9.56, 41.3], [-4.52, 8.13, 37.78], [-5.63, 9.06, 37.78], [-4.6, 8.17, 34.3], [-4.36, 9.58, 34.29], [-4.63, 8.16, 30.86], [-5.73, 9.09, 30.87], [-2.97, 10.02, 41.3], [-2.74, 11.43, 41.3], [-2.94, 10.0, 37.78], [-4.04, 10.93, 37.78], [-3.01, 10.04, 34.3], [-2.77, 11.45, 34.29], [-3.05, 10.02, 30.84], [-4.15, 10.96, 30.84], [2.81, 6.75, 41.3], [3.05, 8.15, 41.3], [2.85, 6.73, 37.78], [1.74, 7.66, 37.78], [2.78, 6.77, 34.29], [3.01, 8.17, 34.3], [2.74, 6.75, 30.84], [1.63, 7.68, 30.85], [-7.01, 8.62, 41.3], [0.75, 2.08, 41.3], [-6.98, 8.6, 37.78], [-0.56, 1.58, 37.78], [-7.05, 8.64, 34.3], [0.72, 2.09, 34.3], [-7.09, 8.63, 30.86], [-0.67, 1.61, 30.85], [-5.43, 10.49, 41.3], [-5.19, 11.9, 41.3], [-5.39, 10.47, 37.78], [1.03, 3.45, 37.78], [-5.46, 10.51, 34.29], [-5.23, 11.91, 34.3], [-5.5, 10.49, 30.85], [0.92, 3.48, 30.83], [1.94, 9.09, 41.3], [-1.71, 2.54, 41.3], [1.98, 9.07, 37.78], [0.87, 10.0, 37.78], [1.91, 9.11, 34.3], [-1.74, 2.57, 34.29], [1.87, 9.09, 30.86], [0.76, 10.02, 30.86], [-0.36, 3.01, 41.3], [-0.12, 4.41, 41.3], [-0.32, 2.99, 37.78], [-1.43, 3.92, 37.78], [-0.39, 3.03, 34.29], [-0.16, 4.44, 34.29], [-0.43, 3.01, 30.84], [-1.53, 3.94, 30.83], [1.23, 4.88, 41.3], [1.46, 6.28, 41.3], [1.26, 4.86, 37.78], [0.16, 5.79, 37.78], [1.19, 4.9, 34.29], [1.43, 6.31, 34.3], [1.16, 4.88, 30.81], [0.05, 5.81, 30.82]], "relaxed_positions_A": [[-4.33, 14.47, 6.7], [-1.04, 5.74, 7.26], [-5.0, 10.17, 7.26], [0.25, 6.93, 7.49], [-6.96, 9.01, 7.54], [-0.95, 4.14, 8.05], [1.95, 6.58, 8.06], [-4.51, 11.27, 8.51], [1.89, 4.86, 8.85], [2.74, 7.88, 9.06], [0.28, 4.12, 9.51], [0.6, 2.35, 9.69], [-4.06, 10.7, 10.21], [-3.65, 8.93, 10.36], [-0.41, 5.15, 10.82], [-5.3, 8.17, 10.88], [-6.49, 9.54, 11.29], [0.3, 6.52, 11.75], [-2.46, 8.85, 11.82], [-4.04, 12.17, 12.27], [1.96, 6.19, 12.45], [-5.85, 10.52, 12.65], [3.16, 7.47, 13.08], [-0.89, 6.7, 13.16], [-0.69, 3.74, 14.2], [0.97, 2.97, 14.28], [2.44, 7.87, 14.7], [-5.37, 12.19, 14.91], [0.63, 6.22, 15.09], [-6.66, 9.54, 15.54], [-3.71, 11.86, 15.61], [-2.62, 8.83, 16.08], [-3.8, 10.22, 16.5], [-1.17, 5.32, 16.52], [-5.47, 9.47, 16.99], [0.63, 7.7, 17.16], [-2.22, 8.08, 17.7], [-3.64, 14.26, 17.88], [-6.12, 10.46, 18.35], [2.22, 5.56, 18.37], [1.03, 6.95, 18.78], [-5.4, 11.86, 19.26], [-0.63, 6.24, 19.33], [-2.22, 9.56, 19.78], [-3.74, 11.53, 19.96], [1.68, 7.91, 20.16], [-0.73, 4.86, 20.59], [0.93, 4.09, 20.67], [-6.4, 9.08, 21.71], [-4.74, 8.31, 21.79], [-3.26, 13.21, 22.21], [-3.55, 9.58, 22.42], [-5.07, 11.56, 22.6], [0.89, 6.91, 23.02], [-0.07, 1.3, 23.11], [-0.78, 6.24, 23.57], [-3.81, 15.55, 23.98], [0.64, 2.67, 24.06], [2.07, 6.83, 24.48], [2.47, 5.06, 24.66], [-0.36, 5.49, 25.17], [-0.03, 3.72, 25.35], [1.39, 7.86, 25.78], [-3.46, 10.93, 25.99], [-4.6, 12.45, 26.36], [-3.54, 9.19, 26.75], [1.18, 3.7, 26.83], [-0.31, 6.77, 27.35], [-0.04, 0.89, 27.39], [-4.1, 13.52, 27.65], [-6.29, 10.03, 27.59], [-4.8, 9.25, 28.09], [-2.51, 6.52, 6.7], [-2.86, 13.69, 7.26], [0.71, 10.17, 7.26], [-5.45, 6.93, 7.49], [-1.26, 9.01, 7.54], [-2.77, 12.09, 8.05], [-3.76, 6.58, 8.06], [-2.69, 3.32, 8.51], [-3.82, 4.86, 8.85], [-2.97, 7.88, 9.06], [-1.55, 12.07, 9.51], [-1.22, 10.3, 9.69], [-2.23, 2.75, 10.21], [2.06, 8.93, 10.36], [-2.23, 13.1, 10.82], [0.41, 8.17, 10.88], [-0.79, 9.54, 11.29], [-5.4, 6.52, 11.75], [-0.63, 0.9, 11.82], [-2.22, 4.22, 12.27], [-3.74, 6.19, 12.45], [-0.14, 10.52, 12.65], [-2.55, 7.47, 13.08], [-2.71, 14.65, 13.16], [-2.52, 11.69, 14.2], [-0.86, 10.92, 14.28], [-3.26, 7.87, 14.7], [-3.55, 4.24, 14.91], [-5.07, 6.22, 15.09], [-0.95, 9.54, 15.54], [-1.89, 3.91, 15.61], [-0.79, 0.88, 16.08], [-1.98, 2.27, 16.5], [-3.0, 13.27, 16.52], [0.24, 9.47, 16.99], [-5.07, 7.7, 17.16], [3.49, 8.08, 17.7], [-1.82, 6.31, 17.88], [-0.41, 10.46, 18.35], [-3.49, 5.56, 18.37], [-4.67, 6.95, 18.78], [-3.58, 3.91, 19.26], [-2.46, 14.19, 19.33], [-0.4, 1.61, 19.78], [-1.92, 3.58, 19.96], [-4.03, 7.91, 20.16], [-2.55, 12.81, 20.59], [-0.89, 12.04, 20.67], [-0.69, 9.08, 21.71], [0.97, 8.31, 21.79], [-1.44, 5.26, 22.21], [2.16, 9.58, 22.42], [-3.25, 3.61, 22.6], [-4.82, 6.91, 23.02], [-1.89, 9.25, 23.11], [-2.6, 14.18, 23.57], [-1.99, 7.6, 23.98], [-1.18, 10.62, 24.06], [-3.64, 6.83, 24.48], [-3.24, 5.06, 24.67], [-2.18, 13.44, 25.18], [-1.85, 11.67, 25.35], [-4.32, 7.87, 25.78], [-1.64, 2.97, 26.0], [-2.78, 4.5, 26.36], [2.17, 9.19, 26.75], [-0.64, 11.64, 26.83], [-6.02, 6.77, 27.36], [-1.86, 8.83, 27.39], [-2.27, 5.56, 27.65], [-0.59, 10.03, 27.61], [0.9, 9.24, 28.09], [0.21, 7.26, 41.0], [0.44, 8.66, 41.0], [0.24, 7.24, 37.48], [-0.86, 8.17, 37.48], [0.36, 7.26, 34.14], [0.59, 8.66, 34.15], [0.28, 7.22, 30.78], [-0.83, 8.15, 30.79], [-0.66, 9.6, 41.0], [-0.43, 11.0, 41.0], [-0.63, 9.58, 37.48], [-1.74, 10.51, 37.48], [-0.51, 9.6, 34.15], [-0.28, 11.0, 34.15], [-0.59, 9.56, 30.8], [-1.69, 10.49, 30.77], [-2.96, 3.52, 41.0], [-2.73, 4.92, 41.0], [-2.93, 3.5, 37.48], [-4.03, 4.43, 37.48], [-2.81, 3.52, 34.15], [-2.58, 4.92, 34.14], [-2.89, 3.48, 30.8], [-3.99, 4.41, 30.78], [-1.38, 5.39, 41.0], [-1.14, 6.79, 41.0], [-1.34, 5.37, 37.48], [-2.45, 6.3, 37.48], [-1.22, 5.39, 34.14], [-0.99, 6.79, 34.15], [-1.31, 5.35, 30.78], [-2.41, 6.28, 30.78], [-1.54, 11.93, 41.0], [-5.18, 5.39, 41.0], [-1.5, 11.91, 37.48], [-2.61, 12.85, 37.48], [-1.38, 11.94, 34.15], [-5.03, 5.39, 34.15], [-1.46, 11.9, 30.77], [-2.57, 12.83, 30.77], [-3.83, 5.86, 41.0], [-3.6, 7.26, 41.0], [-3.8, 5.83, 37.48], [-4.91, 6.77, 37.48], [-3.68, 5.86, 34.15], [-3.45, 7.26, 34.15], [-3.76, 5.81, 30.78], [-4.86, 6.75, 30.79], [-2.25, 7.73, 41.0], [-2.01, 9.13, 41.0], [-2.21, 7.71, 37.48], [-3.32, 8.64, 37.48], [-2.1, 7.73, 34.15], [-1.86, 9.13, 34.15], [-2.18, 7.68, 30.79], [-3.28, 8.62, 30.8], [-3.99, 12.4, 41.0], [-3.76, 13.81, 41.0], [-3.96, 12.38, 37.48], [-5.06, 13.31, 37.48], [-3.84, 12.4, 34.14], [-3.61, 13.81, 34.14], [-3.92, 12.36, 30.77], [2.5, 5.35, 30.77], [-2.41, 14.27, 41.0], [-6.05, 7.73, 41.0], [-2.37, 14.25, 37.48], [-3.48, 15.18, 37.48], [-2.25, 14.27, 34.15], [-5.9, 7.73, 34.15], [-2.34, 14.23, 30.78], [-3.44, 15.17, 30.79], [-4.7, 8.19, 41.0], [-4.47, 9.6, 41.0], [-4.67, 8.17, 37.48], [-5.78, 9.11, 37.48], [-4.55, 8.2, 34.15], [-4.32, 9.6, 34.15], [-4.63, 8.16, 30.82], [-5.74, 9.09, 30.83], [-3.12, 10.06, 41.0], [-2.88, 11.47, 41.0], [-3.09, 10.04, 37.48], [-4.19, 10.98, 37.48], [-2.97, 10.07, 34.15], [-2.73, 11.47, 34.14], [-3.05, 10.02, 30.79], [-4.15, 10.96, 30.78], [2.66, 6.79, 41.0], [2.9, 8.2, 41.0], [2.7, 6.77, 37.48], [1.59, 7.7, 37.48], [2.82, 6.79, 34.14], [3.05, 8.2, 34.15], [2.74, 6.75, 30.78], [1.64, 7.68, 30.8], [-7.16, 8.66, 41.0], [0.6, 2.12, 41.0], [-7.13, 8.64, 37.48], [-0.71, 1.62, 37.48], [-7.01, 8.66, 34.15], [0.75, 2.12, 34.15], [-7.09, 8.62, 30.82], [-0.67, 1.6, 30.82], [-5.58, 10.53, 41.0], [-5.34, 11.94, 41.0], [-5.54, 10.51, 37.48], [0.88, 3.49, 37.48], [-5.42, 10.53, 34.14], [-5.19, 11.94, 34.14], [-5.5, 10.49, 30.8], [0.92, 3.47, 30.78], [1.79, 9.13, 41.0], [-1.85, 2.58, 41.0], [1.83, 9.11, 37.48], [0.72, 10.04, 37.48], [1.95, 9.13, 34.15], [-1.7, 2.59, 34.15], [1.87, 9.09, 30.83], [0.76, 10.02, 30.82], [-0.51, 3.05, 41.0], [-0.27, 4.46, 41.0], [-0.47, 3.03, 37.48], [-1.58, 3.96, 37.48], [-0.35, 3.05, 34.15], [-0.12, 4.46, 34.15], [-0.44, 3.01, 30.79], [-1.54, 3.94, 30.78], [1.08, 4.92, 41.0], [1.32, 6.33, 41.0], [1.11, 4.9, 37.48], [0.01, 5.83, 37.48], [1.23, 4.92, 34.14], [1.47, 6.33, 34.15], [1.15, 4.88, 30.77], [0.05, 5.81, 30.76]], "largest_force_eV_per_A": 0.075}, "notes_on_the_results": {"warnings": ["C has few states at its Fermi level, which its faces, strain or doping can therefore move, and it's calculated without spin–orbit coupling. On this k-mesh its slab shows a gap of 0.23 eV, within which that level is unsure, and the standard errors allow half of it."]}, "run_times": ["structure search with the learned potential PET-MAD and D3 (280 atoms): 1,407 s on 16 vCPUs (AMD EPYC).", "r²SCAN+rVV10 potentials and edges of a bulk crystal in our DFT code (24 atoms): 7 s on 16 vCPUs (AMD EPYC).", "HSE06 band edges of a bulk crystal in our DFT code (24 atoms): 18 s on 60 vCPUs (AMD EPYC).", "r²SCAN+rVV10 relaxation of a slab in our DFT code, 3 runs (136 to 280 atoms): 84 to 1,548 s each on 16 vCPUs (AMD EPYC).", "r²SCAN+rVV10 single point of a slab in our DFT code, 2 runs (144 to 280 atoms): 218 to 447 s each on 60 vCPUs (Intel Xeon).", "r²SCAN+rVV10 single point of a slab in our DFT code (136 atoms): 85 s on 16 vCPUs (AMD EPYC)."]}